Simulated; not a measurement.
{"series": "Diffusion of Pd along the Σ11 (113)[1-10] symmetric tilt boundary of metals", "what_changes": "the host", "about": "These values are gathered from the members' own records, and the series may have further members that aren't given here. A pair of members is compared in the methods that have both. The methods disagree on it if two put it in opposite orders, each by more than any stated margin, and it's otherwise too close to tell if one is within that margin. Signs are counted likewise. A percentage is null where the mean size is within the margin. Agreement between methods doesn't show that they're right.", "quantities": [{"quantity": "activation energy in the easiest direction, in eV", "methods_and_checks": ["r²SCAN forms and saddles in the DFT code, from a learned potential's search, with the other methods as single points on those structures, scaled to their own lattices. They're at 0 K, with one defect in a small periodic cell. Each activation energy counts from the lowest state in its own cell, so a boundary that binds the mover can have a higher one than the crystal and still carry more. H, B, C, N and O were made to travel only as interstitials. This sort missed its lab check, of activation energies in metals. Differences between guests in one metal were off by 0.41 eV, or 148% of their measured size. Differences between metals' self-diffusion were off by 0.50 eV, or 54% of their measured size. Most guests' measurements are of the triple product, which includes segregation, and were compared with the route's top over the guest in the perfect crystal. The median of three of our higher-energy boundaries stood for a polycrystal. Each was taken in its easiest direction, though a real polycrystal needs the harder ones too."], "members": [{"member": "Cu (fcc)", "r²SCAN": 1.38, "PBEsol": 1.49, "RPBE": 1.2}, {"member": "Rh (fcc)", "r²SCAN": 2.42, "PBEsol": 2.66, "RPBE": 2.24}, {"member": "Ir (fcc)", "r²SCAN": 2.71, "PBEsol": 2.93, "RPBE": 2.53}], "agreement": {"margin": 0.05, "all methods": {"on_each_member's_sign": {"agree": 3, "disagree": 0}, "on_each_pair's_order": {"agree": 3, "disagree": 0}}, "PBEsol against r²SCAN": {"on_each_member's_sign": {"agree": 3, "disagree": 0}, "on_each_pair's_order": {"agree": 3, "disagree": 0}, "mean_difference": 0.19, "mean_absolute_difference_as_percent_of_the_mean_size": 8.8, "mean_absolute_difference_in_changes_between_members_as_percent_of_their_mean_size": 9.8}, "RPBE against r²SCAN": {"on_each_member's_sign": {"agree": 3, "disagree": 0}, "on_each_pair's_order": {"agree": 3, "disagree": 0}, "mean_difference": -0.18, "mean_absolute_difference_as_percent_of_the_mean_size": 8.3, "mean_absolute_difference_in_changes_between_members_as_percent_of_their_mean_size": 0.0}}}, {"quantity": "segregation energy of the lowest state, in eV (negative where it's bound)", "methods_and_checks": ["r²SCAN forms and saddles in the DFT code, from a learned potential's search, with the other methods as single points on those structures, scaled to their own lattices. They're at 0 K, with one defect in a small periodic cell. Each activation energy counts from the lowest state in its own cell, so a boundary that binds the mover can have a higher one than the crystal and still carry more. H, B, C, N and O were made to travel only as interstitials. This sort missed its lab check, of activation energies in metals. Differences between guests in one metal were off by 0.41 eV, or 148% of their measured size. Differences between metals' self-diffusion were off by 0.50 eV, or 54% of their measured size. Most guests' measurements are of the triple product, which includes segregation, and were compared with the route's top over the guest in the perfect crystal. The median of three of our higher-energy boundaries stood for a polycrystal. Each was taken in its easiest direction, though a real polycrystal needs the harder ones too."], "members": [{"member": "Cu (fcc)", "r²SCAN": -0.13, "PBEsol": -0.12, "RPBE": -0.09}, {"member": "Rh (fcc)", "r²SCAN": -0.17, "PBEsol": -0.16, "RPBE": -0.16}, {"member": "Ir (fcc)", "r²SCAN": -0.23, "PBEsol": -0.22, "RPBE": -0.23}], "agreement": {"margin": 0.05, "all methods": {"on_each_member's_sign": {"agree": 3, "disagree": 0}, "on_each_pair's_order": {"agree": 2, "disagree": 0, "too_close_to_tell": 1}}, "PBEsol against r²SCAN": {"on_each_member's_sign": {"agree": 3, "disagree": 0}, "on_each_pair's_order": {"agree": 2, "disagree": 0, "too_close_to_tell": 1}, "mean_difference": 0.01, "mean_absolute_difference_as_percent_of_the_mean_size": 5.7, "mean_absolute_difference_in_changes_between_members_as_percent_of_their_mean_size": 0.0}, "RPBE against r²SCAN": {"on_each_member's_sign": {"agree": 3, "disagree": 0}, "on_each_pair's_order": {"agree": 2, "disagree": 0, "too_close_to_tell": 1}, "mean_difference": 0.0167, "mean_absolute_difference_as_percent_of_the_mean_size": 9.4, "mean_absolute_difference_in_changes_between_members_as_percent_of_their_mean_size": 40.0}}}, {"quantity": "activation energy in the easiest direction less the perfect crystal's, in eV", "methods_and_checks": ["r²SCAN forms and saddles in the DFT code, from a learned potential's search, with the other methods as single points on those structures, scaled to their own lattices. They're at 0 K, with one defect in a small periodic cell. Each activation energy counts from the lowest state in its own cell, so a boundary that binds the mover can have a higher one than the crystal and still carry more. H, B, C, N and O were made to travel only as interstitials. This sort missed its lab check, of activation energies in metals. Differences between guests in one metal were off by 0.41 eV, or 148% of their measured size. Differences between metals' self-diffusion were off by 0.50 eV, or 54% of their measured size. Most guests' measurements are of the triple product, which includes segregation, and were compared with the route's top over the guest in the perfect crystal. The median of three of our higher-energy boundaries stood for a polycrystal. Each was taken in its easiest direction, though a real polycrystal needs the harder ones too."], "members": [{"member": "Cu (fcc)", "r²SCAN": -0.69, "PBEsol": -0.72, "RPBE": -0.62}, {"member": "Rh (fcc)", "r²SCAN": -1.15, "PBEsol": -1.28, "RPBE": -1.07}, {"member": "Ir (fcc)", "r²SCAN": -1.46, "PBEsol": -1.61, "RPBE": -1.38}], "agreement": {"margin": 0.05, "all methods": {"on_each_member's_sign": {"agree": 3, "disagree": 0}, "on_each_pair's_order": {"agree": 3, "disagree": 0}}, "PBEsol against r²SCAN": {"on_each_member's_sign": {"agree": 3, "disagree": 0}, "on_each_pair's_order": {"agree": 3, "disagree": 0}, "mean_difference": -0.103, "mean_absolute_difference_as_percent_of_the_mean_size": 9.4, "mean_absolute_difference_in_changes_between_members_as_percent_of_their_mean_size": 15.6}, "RPBE against r²SCAN": {"on_each_member's_sign": {"agree": 3, "disagree": 0}, "on_each_pair's_order": {"agree": 3, "disagree": 0}, "mean_difference": 0.0767, "mean_absolute_difference_as_percent_of_the_mean_size": 7.0, "mean_absolute_difference_in_changes_between_members_as_percent_of_their_mean_size": 1.3}}}, {"quantity": "activation energy of that mover's dilute flux in the easiest direction less the perfect crystal's, in eV (with the segregation energy counted)", "methods_and_checks": ["r²SCAN forms and saddles in the DFT code, from a learned potential's search, with the other methods as single points on those structures, scaled to their own lattices. They're at 0 K, with one defect in a small periodic cell. Each activation energy counts from the lowest state in its own cell, so a boundary that binds the mover can have a higher one than the crystal and still carry more. H, B, C, N and O were made to travel only as interstitials. This sort missed its lab check, of activation energies in metals. Differences between guests in one metal were off by 0.41 eV, or 148% of their measured size. Differences between metals' self-diffusion were off by 0.50 eV, or 54% of their measured size. Most guests' measurements are of the triple product, which includes segregation, and were compared with the route's top over the guest in the perfect crystal. The median of three of our higher-energy boundaries stood for a polycrystal. Each was taken in its easiest direction, though a real polycrystal needs the harder ones too."], "members": [{"member": "Cu (fcc)", "r²SCAN": -0.82, "PBEsol": -0.84, "RPBE": -0.72}, {"member": "Rh (fcc)", "r²SCAN": -1.31, "PBEsol": -1.44, "RPBE": -1.23}, {"member": "Ir (fcc)", "r²SCAN": -1.69, "PBEsol": -1.84, "RPBE": -1.61}], "agreement": {"margin": 0.05, "all methods": {"on_each_member's_sign": {"agree": 3, "disagree": 0}, "on_each_pair's_order": {"agree": 3, "disagree": 0}}, "PBEsol against r²SCAN": {"on_each_member's_sign": {"agree": 3, "disagree": 0}, "on_each_pair's_order": {"agree": 3, "disagree": 0}, "mean_difference": -0.1, "mean_absolute_difference_as_percent_of_the_mean_size": 7.9, "mean_absolute_difference_in_changes_between_members_as_percent_of_their_mean_size": 14.9}, "RPBE against r²SCAN": {"on_each_member's_sign": {"agree": 3, "disagree": 0}, "on_each_pair's_order": {"agree": 3, "disagree": 0}, "mean_difference": 0.0867, "mean_absolute_difference_as_percent_of_the_mean_size": 6.8, "mean_absolute_difference_in_changes_between_members_as_percent_of_their_mean_size": 2.3}}}]}